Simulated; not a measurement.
{"subject": "Segregation of S to the Σ5 (310)[001] symmetric tilt boundary of Mo (bcc)", "series": ["Guests at the Σ5 (310)[001] symmetric tilt boundary of Mo (bcc), in which the guest changes", "S at the grain boundaries of Mo (bcc), in which the boundary changes", "S at the Σ5 (310)[001] symmetric tilt boundary of bcc metals, in which the host changes"], "method": "Plane-wave PAW r²SCAN, at a cutoff of 450 eV, with no spin–orbit coupling, zero-point energy or entropy. The periodic cell has 130 sites and one guest for every 0.78 nm² of the boundary, 9.3 Å from its images. Its size is fixed, and its second boundary, whose atoms are held, is 13.2 Å away. The learned potential PET-MAD proposed forms at the boundary from 56 starts. r²SCAN relaxed 6 of those forms, mostly the likeliest to be lowest. The perfect crystal, in a cell of 128 sites, was searched likewise. The starts had the guest both on sites and in holes, and an atom that it replaces goes to the perfect crystal. A guest beside a vacancy wasn't tried, and a large one may lie lower there. Relaxations ran to 0.015 eV/Å, looser than the program's default, on 5 k-points with a Gaussian smearing of 0.25 eV. Each energy is a single point on 26 k-points, at a smearing of 0.15 eV, with a search for lower electronic states, extrapolated to no smearing. In those the program solves a few k-points and interpolates to the rest, which isn't its default, and the search's trials take a coarser mesh. The other cells' meshes are about as dense. The other methods are such single points on r²SCAN's lowest structures, scaled to their own volume of Mo: PBEsol (300 eV, lengths × 0.9932) and RPBE (300 eV, lengths × 1.008). Neighbours are an element's atoms up to 1.25 times as far as its nearest. A segregation energy is a form's energy less that of the guest's lowest form in the perfect crystal, so a negative one means that the boundary binds it. Whether the guest would dissolve or precipitate isn't tested.", "known_errors": "In our tests on 14 cases in metals, twice the area moved the lowest segregation energy by 0.04 eV on average (6% of the mean size, and at most 0.20 eV), and the change in the work of separation by 0.05 eV on average (5% of the mean size, and at most 0.39 eV). Harder searches on other potentials found a form over 0.05 eV lower, in the bulk or at the boundary, in none of 40 random cases, and on the faces in 1 of 40.", "lab_check": "This sort missed its lab check, of segregation energies in metals. Differences between guests' enthalpies in one metal were off by 0.43 eV, or 139% of their measured size. The median of three of our higher-energy boundaries stood for a polycrystal. Ours is the lowest site's energy at 0 K, while a measurement is made hot, and averages over many sites.", "clean_boundary": {"method": "r²SCAN", "crystal": "bcc", "sigma": 5, "disorientation_deg": 36.87, "energy_J_m2": 1.835, "excess_volume_A": 0.24, "work_of_separation_J_m2": 4.91, "roomiest_hole_radius_A": 2.19, "roomiest_hole_radius_in_the_bulk_A": 1.76, "repeat_in_coincidence_cells": 1, "found_by": "A search of 1,734 trials on interatomic potentials, ranked by the learned PET-MAD, varied the grains' slide, the boundary's number of atoms and its repeat, at the crystal's composition. r²SCAN relaxed the lowest candidates, and this is the lowest of those that ended soundly, or the simplest that ties with it."}, "in_the_perfect_crystal": [{"form": "in place of Mo", "r²SCAN": {"site_without_the_guest": {"neighbours": "14 Mo at a mean 2.91 Å", "Voronoi_volume_A3": 15.6}, "guest_to_neighbours_A": {"Mo": [2.56, 2.56, 2.59, 2.6, 2.84, 2.85, 2.88, 2.89, 2.96, 3.16, 3.19]}, "guest_Voronoi_volume_A3": 15.5, "largest_move_of_the_host_A": 0.04, "guest_Bader_charge_e": -1.05}}], "at_the_boundary": [{"form": "interstitial, on the plane", "such_places_per_nm2": 6.37, "r²SCAN": {"nearest_site_of_the_clean_cell_A": 2.07, "guest_to_neighbours_A": {"Mo": [2.33, 2.34, 2.41, 2.41, 2.41, 2.41, 2.58, 2.58]}, "guest_Voronoi_volume_A3": 12.0, "largest_move_of_the_host_A": 0.27, "guest_Bader_charge_e": -1.32, "segregation_energy_eV": -2.25}}, {"form": "in place of Mo, 1.2 Å from the plane", "such_places_per_nm2": 12.74, "r²SCAN": {"site_without_the_guest": {"neighbours": "11 Mo at a mean 2.87 Å", "Voronoi_volume_A3": 16.4}, "guest_to_neighbours_A": {"Mo": [2.47, 2.49, 2.51, 2.53, 2.62, 2.65, 2.91]}, "guest_Voronoi_volume_A3": 15.3, "largest_move_of_the_host_A": 0.22, "guest_Bader_charge_e": -1.12, "segregation_energy_eV": -1.69}}, {"form": "interstitial, 1.0 Å from the plane", "such_places_per_nm2": 12.74, "r²SCAN": {"nearest_site_of_the_clean_cell_A": 1.41, "guest_to_neighbours_A": {"Mo": [2.33, 2.37, 2.38, 2.41, 2.47, 2.52, 2.59]}, "guest_Voronoi_volume_A3": 13.4, "largest_move_of_the_host_A": 1.07, "guest_Bader_charge_e": -1.22, "segregation_energy_eV": -1.65}}, {"form": "in place of Mo, 0.3 Å from the plane (the roomiest site)", "such_places_per_nm2": 6.37, "r²SCAN": {"site_without_the_guest": {"neighbours": "12 Mo at a mean 2.95 Å", "Voronoi_volume_A3": 17.3}, "guest_off_that_site_A": 0.61, "guest_to_neighbours_A": {"Mo": [2.49, 2.53, 2.54, 2.57, 2.59, 2.69, 2.79, 3.09]}, "guest_Voronoi_volume_A3": 16.2, "largest_move_of_the_host_A": 0.24, "guest_Bader_charge_e": -1.09, "segregation_energy_eV": -1.58}}, {"form": "interstitial, on the plane", "such_places_per_nm2": 6.37, "r²SCAN": {"nearest_site_of_the_clean_cell_A": 1.57, "guest_to_neighbours_A": {"Mo": [2.28, 2.28, 2.39, 2.4, 2.45, 2.46]}, "guest_Voronoi_volume_A3": 13.9, "largest_move_of_the_host_A": 0.77, "guest_Bader_charge_e": -1.14, "segregation_energy_eV": -1.31}}], "lowest_form": {"segregation_energy_eV": {"r²SCAN": -2.25, "PBEsol": -2.05, "RPBE": -2.01}, "agreement": "The methods agree on the sign. In r²SCAN, PBEsol and RPBE the boundary binds the guest. They span 0.24 eV, or 11% of the largest."}, "cohesion": {"method": "The cell is parted at the weakest cut that was found for the clean boundary (others may be as weak) by 13 Å of vacuum, with a dipole correction, and relaxed. The change in the work of separation is the guest's energy on the faces less that in its lowest form at the boundary (Rice and Wang's measure), so a positive one strengthens it and a negative one embrittles it. This is ideal brittle parting, with no plasticity, and it matters only as far as the guest gathers there. r²SCAN relaxed 2 of the potential's forms on the faces.", "lab_check": "This sort passed its lab check, of the sign of a guest's effect on cohesion in metals. Most of those measurements are loose, and the size of the change is unchecked.", "with_the_guest_in_its_lowest_form_on_or_just_under_either_face": {"form": "added, 0.8 Å beyond the outermost plane of a face", "r²SCAN": {"guest_to_neighbours_A": {"Mo": [2.51, 2.51, 2.52, 2.52, 2.69]}, "largest_move_of_the_host_A": 0.37, "guest_Bader_charge_e": -1.07, "change_in_work_function_eV": 0.04, "segregation_energy_eV": -4.86}, "change_in_work_of_separation_eV_per_guest": {"r²SCAN": -2.61, "PBEsol": -2.28, "RPBE": -2.44}, "at_this_coverage": {"r²SCAN": {"J_m2": -0.53, "percent_of_the_clean_work": -10.9}}, "agreement": "The methods agree on the sign. In r²SCAN, PBEsol and RPBE it lowers the work of separation of the boundary. They span 0.33 eV, or 13% of the largest."}, "with_the_guest_left_where_that_cut_finds_it": "the same form"}, "structure": {"about": "The lowest form at the boundary, relaxed in r²SCAN, in Å, from the guest outwards. The boundary is normal to z.", "cell": [[7.877, 4.982, 0.0], [-7.877, 4.982, 0.0], [0.0, 0.0, 26.391]], "atoms": "S 0.00 0.00 0.00; Mo -1.35 1.34 1.35; Mo 1.35 1.35 -1.35; Mo -0.25 -0.80 -2.26; Mo -1.67 -1.74 -0.01; Mo 0.25 -0.80 2.26; Mo 1.67 -1.74 0.01; Mo -1.88 1.27 -1.22; Mo 1.88 1.27 1.23; Mo 0.00 3.33 0.00; Mo -2.91 -0.78 2.17; Mo 2.91 -0.78 -2.17; Mo -0.28 2.27 -3.17; Mo 0.28 2.27 3.18; Mo -0.36 -3.75 -1.22; Mo 0.37 -3.76 1.22; Mo -3.40 -0.75 -2.12; Mo 3.40 -0.75 2.12; Mo -1.31 -2.73 3.14; Mo 1.31 -2.74 -3.14; Mo -1.31 0.25 4.18; Mo 1.31 0.25 -4.18; Mo -1.85 0.25 -4.15; Mo 1.85 0.25 4.16; Mo 1.86 -2.74 3.14; Mo -1.86 -2.74 -3.14; Mo -4.37 1.23 1.22; Mo 4.37 1.23 -1.22; Mo 2.90 2.28 -3.18; Mo -2.90 2.29 3.18; Mo -4.73 -1.70 0.00; Mo 4.73 -1.70 0.00; Mo -3.42 2.25 -3.13; Mo 3.42 2.25 3.13; Mo -5.07 1.22 -1.22; Mo 5.07 1.22 1.22; Mo -0.28 -1.74 -5.15; Mo 0.28 -1.74 5.15; Mo -4.45 0.24 4.16; Mo 4.46 0.24 -4.16; Mo 2.87 -1.74 -5.14; Mo -2.87 -1.73 5.14; Mo 1.29 3.25 -5.14; Mo -1.29 3.25 5.14; Mo -0.29 1.25 -6.13; Mo 0.29 1.25 6.13; Mo 0.28 -4.73 4.15; Mo -0.28 -4.73 -4.15; Mo -1.86 3.25 -5.13; Mo 1.86 3.25 5.13; Mo -3.43 -1.73 -5.13; Mo 3.43 -1.73 5.13; Mo -6.03 -0.75 2.13; Mo 6.03 -0.75 -2.13; Mo -5.00 0.25 -4.15; Mo 5.00 0.25 4.15; Mo 2.87 1.26 -6.13; Mo -2.87 1.26 6.13; Mo -6.57 -0.74 -2.15; Mo 6.57 -0.74 2.15; Mo -3.44 1.26 -6.12; Mo 3.44 1.26 6.12; Mo 1.28 -3.73 -6.12; Mo -1.29 -3.73 6.12; Mo 1.28 -0.75 -7.13; Mo -1.28 -0.75 7.13; Mo -1.87 -0.74 -7.13; Mo 1.87 -0.74 7.13; Mo 1.86 -3.73 6.12; Mo -1.87 -3.73 -6.12; Mo -0.30 4.24 -7.13; Mo 0.29 4.24 7.13; Mo 4.43 -0.75 -7.13; Mo -4.43 -0.74 7.13; Mo 1.27 2.25 -8.12; Mo -1.27 2.25 8.12; Mo -0.30 -2.74 -8.12; Mo 0.30 -2.74 8.12; Mo -1.88 2.25 -8.12; Mo 1.88 2.25 8.12; Mo 5.02 -0.74 7.13; Mo -5.02 -0.74 -7.13; Mo 2.85 -2.74 -8.12; Mo -2.85 -2.74 8.12; Mo -0.31 0.26 -9.10; Mo 0.31 0.26 9.10; Mo -3.45 -2.74 -8.12; Mo 3.45 -2.74 8.12; Mo 2.84 0.26 -9.10; Mo -2.84 0.26 9.10; Mo -3.46 0.26 -9.10; Mo 3.46 0.26 9.10; Mo 1.25 -1.75 -10.10; Mo -1.25 -1.75 10.10; Mo 1.90 -1.75 10.10; Mo -1.90 -1.75 -10.10; Mo -0.32 3.23 -10.10; Mo 0.32 3.23 10.10; Mo 6.00 0.26 -9.10; Mo -6.00 0.26 9.10; Mo 4.40 -1.75 -10.10; Mo -4.40 -1.75 10.10; Mo 1.27 1.26 -11.10; Mo -1.27 1.26 11.10; Mo -6.61 0.26 -9.10; Mo 6.61 0.26 9.10; Mo -1.88 1.26 -11.09; Mo 1.88 1.26 11.10; Mo 5.05 -1.75 10.10; Mo -5.05 -1.75 -10.10; Mo -0.31 -3.72 -11.10; Mo 0.31 -3.72 11.10; Mo 4.42 1.26 -11.10; Mo -4.42 1.26 11.10; Mo -0.42 -0.74 -12.00; Mo 0.42 -0.74 12.00; Mo -5.03 1.26 -11.09; Mo 5.03 1.26 11.10; Mo 2.73 -0.74 -12.00; Mo -2.73 -0.74 12.00; Mo -3.57 -0.74 -12.00; Mo 3.57 -0.74 12.00; Mo 1.15 4.25 -12.00; Mo -1.15 4.25 12.00; Mo 0.00 2.21 13.20; Mo 5.88 -0.74 -12.00; Mo -5.88 -0.74 12.00; Mo 1.58 -2.78 13.20; Mo -1.58 -2.78 13.20; Mo 3.15 2.21 13.20; Mo -3.15 2.21 13.20"}, "run_times": ["relaxations with the learned potential PET-MAD, which propose the guest's sites, 3 runs (128 to 130 atoms): 98 to 199 s each on 16 vCPUs (AMD EPYC).", "r²SCAN relaxation, 17 runs (128 to 131 atoms): 177 to 814 s each on 8 vCPUs (AMD EPYC).", "r²SCAN single point, with a search for lower electronic states, in the DFT code, 2 runs (128 to 130 atoms): 340 to 596 s each on 16 vCPUs (AMD EPYC).", "r²SCAN single point, with a search for lower electronic states, in the DFT code, 9 runs (128 to 131 atoms): 34 to 69 s each on one H200.", "PBEsol stresses of the perfect crystal, for its lattice, in the DFT code (1 atoms): 5 s on 16 vCPUs (AMD EPYC).", "PBEsol single point, with a search for lower electronic states, in the DFT code, 4 runs (128 to 131 atoms): 20 to 28 s each on one H200.", "PBEsol single point, with a search for lower electronic states, in the DFT code, 2 runs (128 to 130 atoms): 144 to 279 s each on 16 vCPUs (AMD EPYC).", "RPBE stresses of the perfect crystal, for its lattice, in the DFT code (1 atoms): 4 s on 16 vCPUs (AMD EPYC).", "RPBE single point, with a search for lower electronic states, in the DFT code, 4 runs (128 to 131 atoms): 16 to 29 s each on one H200.", "RPBE single point, with a search for lower electronic states, in the DFT code, 2 runs (128 to 130 atoms): 100 to 261 s each on 16 vCPUs (AMD EPYC).", "r²SCAN relaxation, 3 runs (130 to 131 atoms): 15 to 24 s each on one H200."]}